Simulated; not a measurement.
{"material": "Fm-3m Cu(100) on I4₁/a SrWO₄(001)", "family": "metals on semiconductors and insulators", "design": {"substrate": "SrWO4", "film": "Cu", "fit": 1}, "method": "One abrupt interface between two stoichiometric slabs in vacuum, at 0 K, with the film strained to the substrate. Indices are on the axes of each space group's standard setting. Each crystal was relaxed beforehand in r²SCAN+rVV10 in VASP. The learned potential PET-MAD ranked its faces and endings, and with D3 chose the arrangement, and but for magnetic metals and some other magnets set the film's thinning and inner displacements and each slab's far face, which DFT holds as they are. r²SCAN+rVV10 in our DFT code (PAW, 480 eV, dipole correction) relaxed up to 6 Å on each side of the interface, and the same atoms of each slab alone, for up to three pairs of endings. The values are those of the pair with the highest work of separation less the cost of its two cuts, which is the potential's less what the bare slabs gain in DFT. Band edges are those of the unstrained bulk crystals in HSE06, plus any spin–orbit shift from r²SCAN in VASP, lined up by the atoms' potentials in each slab's middle, and followed to the interface along any field there.", "check_against_measurements": {"summary": "The barriers were compared with published measurements on 249 pairs, whatever face was measured and with a pair's two barriers related by its measured gap, and were 0.45 eV off for electrons and 0.53 for holes (root mean square), with the largest misses on wide gaps. Their differences between two substrates under one metal beat predicting none, though for electrons only narrowly without the gaps of over 5 eV, but those between two metals on one substrate didn't: they were 0.44 eV off against 0.38, though 70% of those measured at 0.2 eV or more had the right sign. The works were compared with those of 62 pairs, mostly from liquid drops on ceramics or glass and then raised by 28% (the median by which the solid metals' calculated surface energies exceed their liquids' measured surface tensions), and were 0.76 J/m² too high on average, most of all on nitrides, SiC and diamond, and their differences were worse than predicting none (1.04 against 0.54 J/m²). The dipole is unchecked. Where two metals' barriers were calculated to differ by 0.65 eV or more, the measured difference was typically a third of that, so a ranking of metals is the calculation's, and may not hold in real contacts. The 25 electron barriers that were calculated at 0.6 eV or less, with 1.5 eV or more for holes, were 0.5 eV too low on average. About a fifth of the library was added after this comparison: most of its magnets, ordered alloys and semimetals, every crystal of over 24 atoms, and those with Pr, Nd or a noble gas. Eleven electron barriers with those metals, seven of them Cr's, were then 0.77 eV off, or 0.43 without Cr on BN, which was 2.2 eV too low. Three more were stopped unfinished.", "properties": {"electron barrier": {"bar": "missed, with an error in a change of substrate of 0.63 eV, against a bar of 0.40 and 1.31 for predicting no change", "least_change_taken_as_resolved": "0.65 eV"}, "hole barrier": {"bar": "missed, with an error in a change of substrate of 0.80 eV, against a bar of 0.40 and 1.71 for predicting no change", "least_change_taken_as_resolved": "0.8 eV"}}, "failed": {"a barrier's change between two metals on one substrate": "an error of 0.44 eV, against a bar of 0.40 and 0.38 for predicting no change", "work of separation": "an error in a change of 1.04 J/m², against a bar of 0.45 and 0.54 for predicting no change"}}, "warnings": ["Nothing tests how far the two crystals would react in time, or whether this interface could be grown. Other faces, endings or oxygen contents can give very different values."], "caution": "Some of these results are doubtful; see the notes after them.", "substrate": {"formula": "SrWO4", "space_group": "I4_1/a", "lattice_lengths_A": [5.406, 5.406, 11.843], "face": "(001)", "cells_in_the_ending": 1, "outer_planes_before_relaxing": "O₂, SrW at 1.0 Å, O₂ at 2.0 Å, O₂ at 3.0 Å", "on_the_relaxed_bare_face": "each element's outermost atom lies at a depth of 0.0 Å for O, 0.9 Å for Sr and 1.0 Å for W", "hse06_gap_eV": 5.95, "r2scan_rvv10_gap_without_spin_orbit_coupling_eV": 4.91, "spin_orbit_coupling_included": true, "bare_ionisation_energy_eV": 8.27, "bare_electron_affinity_eV": 2.32}, "film": {"formula": "Cu", "space_group": "Fm-3m", "lattice_lengths_A": [3.569, 3.569, 3.569], "face": "(100)", "cells_in_the_ending": 1, "outer_planes_before_relaxing": "Cu, Cu at 1.8 Å", "note": "The lattice lengths are the unstrained crystal's, and the bare levels the strained film's.", "bare_work_function_eV": 4.55}, "fit": "9 cells of Cu(100) on 2 of SrWO₄(001), with [01-1] along [110], in 58.5 Å² and 147 atoms; the film is strained by +1.0% and +1.0% in the plane and −1.4% along its normal", "values": {"electron_barrier_eV": 1.16, "hole_barrier_eV": 4.78, "work_of_separation_J_per_m2": 0.64, "shortest_distance_across_A": 2.14, "interface_dipole_eV": 1.07}, "standard_errors": {}, "definitions": {"electron_barrier_eV": "The substrate's conduction edge less the Fermi level.", "hole_barrier_eV": "The Fermi level less the substrate's valence edge.", "work_of_separation_J_per_m2": "The energy to part the interface into two relaxed slabs, with the film still strained.", "shortest_distance_across_A": "The shortest distance between an atom of the substrate and one of the film.", "interface_dipole_eV": "How far joining raises the film's levels against the substrate's, from where a common vacuum level puts them."}, "search": ["the learned potential PET-MAD, with D3's dispersion, relaxed 32 placings, and has a work of separation of 0.84 J/m² for this one", "SrWO₄ ends, before relaxing and in one cell of its face, in O₂, SrW at 1.0 Å, O₂ at 2.0 Å, O₂ at 3.0 Å"], "other_endings": [], "bonding": "shortest distance across 2.14 Å (Cu–O, the film's atom first); contacts within 1.17 times their covalent radii and 0.7 Å of both atoms' shortest: Cu–O 6.8 per nm² at 2.14–2.22 Å, Cu–Sr 6.8 per nm² at 3.19–3.64 Å", "structure": {"cell_A": [[5.406, 5.406, 0.0], [-5.406, 5.406, 0.0], [0.0, 0.0, 46.08]], "symbols": "O O Sr W O O O O Sr W O O O O Sr W O O O O Sr W O O O O Sr W O O O O Sr W O O O O Sr W O O O O Sr W O O O O Sr W O O O O Sr W O O O O Sr W O O O O Sr W O O O O Sr W O O O O Sr W O O Cu Cu Cu Cu Cu Cu Cu Cu Cu Cu Cu Cu Cu Cu Cu Cu Cu Cu Cu Cu Cu Cu Cu Cu Cu Cu Cu Cu Cu Cu Cu Cu Cu Cu Cu Cu Cu Cu Cu Cu Cu Cu Cu Cu Cu Cu Cu Cu Cu Cu Cu Cu Cu Cu Cu Cu Cu Cu Cu Cu Cu Cu Cu", "substrate_atoms": 84, "positions_from_the_learned_potential_A": [[0.85, 4.23, 7.01], [-0.86, 6.59, 7.01], [2.7, 2.7, 7.96], [5.4, 5.41, 8.01], [4.11, 4.53, 8.92], [-4.12, 6.28, 8.93], [1.27, 3.52, 9.91], [-1.27, 7.3, 9.91], [2.7, 5.41, 10.89], [-0.0, 8.11, 10.88], [-0.78, 9.36, 11.87], [0.78, 1.45, 11.87], [-1.93, 6.84, 12.87], [1.93, 3.98, 12.87], [0.0, 0.0, 13.86], [2.7, 2.7, 13.86], [1.43, 1.93, 14.85], [-1.43, 8.89, 14.85], [-1.43, 6.18, 15.84], [1.43, 4.63, 15.84], [-0.0, 2.7, 16.82], [-2.7, 5.41, 16.82], [-3.48, 6.68, 17.81], [3.48, 4.13, 17.81], [0.78, 4.13, 18.8], [-0.78, 6.68, 18.8], [2.7, 2.7, 19.78], [0.0, 0.0, 19.78], [4.13, 4.63, 20.77], [-4.13, 6.18, 20.77], [1.25, 3.48, 21.87], [-1.26, 7.32, 21.78], [2.7, 5.41, 22.73], [-0.0, 8.11, 22.75], [-0.82, 9.36, 23.75], [0.83, 1.46, 23.85], [-1.88, 6.74, 24.68], [1.87, 3.98, 24.81], [-0.09, 10.69, 25.72], [-2.79, 7.97, 25.62], [1.45, 1.68, 26.65], [-1.52, 8.66, 26.66], [0.85, 9.64, 7.01], [-0.86, 1.18, 7.01], [2.7, 8.11, 7.96], [-0.0, 5.41, 8.01], [-1.3, 4.53, 8.92], [1.29, 6.28, 8.93], [1.27, 8.92, 9.91], [-1.27, 1.89, 9.91], [-2.71, 5.41, 10.89], [-0.0, 2.7, 10.88], [-0.78, 3.96, 11.87], [0.78, 6.86, 11.87], [3.48, 6.84, 12.87], [-3.48, 3.98, 12.87], [0.0, 5.41, 13.86], [2.7, 8.11, 13.86], [1.43, 7.33, 14.85], [-1.43, 3.48, 14.85], [3.98, 6.18, 15.84], [-3.98, 4.63, 15.84], [-0.0, 8.11, 16.82], [2.7, 5.41, 16.82], [1.93, 6.68, 17.81], [-1.93, 4.13, 17.81], [0.78, 9.54, 18.8], [-0.78, 1.27, 18.8], [2.7, 8.11, 19.78], [0.0, 5.41, 19.78], [-1.27, 4.63, 20.77], [1.27, 6.18, 20.77], [1.26, 8.9, 21.78], [-1.25, 1.92, 21.87], [-2.7, 5.41, 22.69], [-0.0, 2.7, 22.86], [-0.83, 3.95, 23.85], [0.82, 6.87, 23.75], [3.55, 6.84, 24.8], [-3.51, 4.07, 24.7], [0.1, 5.52, 25.73], [-2.6, 2.85, 25.62], [1.55, 7.55, 26.67], [-1.43, 3.72, 26.65], [-1.78, 8.1, 39.07], [0.03, 8.1, 37.38], [-1.77, 8.1, 35.62], [0.03, 8.1, 33.9], [-1.78, 8.09, 32.17], [0.03, 8.1, 30.45], [-1.7, 8.15, 28.67], [0.03, 9.9, 39.07], [-3.58, 4.5, 37.38], [0.03, 9.91, 35.62], [-3.58, 4.5, 33.9], [0.04, 9.92, 32.16], [-3.53, 4.5, 30.38], [0.04, 9.95, 28.83], [-3.58, 6.3, 39.07], [-1.78, 6.3, 37.38], [-3.58, 6.3, 35.62], [-1.77, 6.3, 33.9], [-3.57, 6.3, 32.17], [-1.83, 6.3, 30.38], [-3.59, 6.3, 28.6], [0.03, 6.3, 39.07], [1.83, 6.3, 37.38], [0.03, 6.3, 35.62], [1.83, 6.3, 33.9], [0.01, 6.29, 32.16], [1.84, 6.32, 30.46], [0.01, 6.26, 28.83], [1.83, 8.1, 39.07], [-1.78, 2.7, 37.38], [1.83, 8.1, 35.62], [-1.77, 2.7, 33.9], [1.83, 8.12, 32.17], [-1.8, 2.71, 30.39], [1.75, 8.06, 28.67], [-1.78, 4.5, 39.07], [0.03, 4.5, 37.38], [-1.77, 4.5, 35.62], [0.03, 4.5, 33.9], [-1.78, 4.5, 32.17], [-0.01, 4.46, 30.43], [-1.77, 4.5, 28.6], [1.83, 4.5, 39.07], [3.63, 4.5, 37.38], [1.83, 4.5, 35.62], [3.63, 4.5, 33.9], [1.82, 4.5, 32.17], [3.62, 4.48, 30.46], [1.8, 4.54, 28.77], [3.63, 6.3, 39.07], [0.03, 0.89, 37.38], [3.63, 6.3, 35.62], [0.03, 0.9, 33.9], [3.64, 6.31, 32.17], [0.06, 0.94, 30.43], [3.65, 6.27, 28.77], [0.03, 2.7, 39.07], [1.83, 2.7, 37.38], [0.03, 2.7, 35.62], [1.83, 2.7, 33.9], [0.03, 2.7, 32.17], [1.85, 2.69, 30.39], [0.02, 2.7, 28.69]], "relaxed_positions_A": [[0.85, 4.23, 7.01], [-0.86, 6.59, 7.01], [2.7, 2.7, 7.96], [5.4, 5.41, 8.01], [4.11, 4.53, 8.92], [-4.12, 6.28, 8.93], [1.27, 3.52, 9.91], [-1.27, 7.3, 9.91], [2.7, 5.41, 10.89], [-0.0, 8.11, 10.88], [-0.78, 9.36, 11.87], [0.78, 1.45, 11.87], [-1.93, 6.84, 12.87], [1.93, 3.98, 12.87], [0.0, 0.0, 13.86], [2.7, 2.7, 13.86], [1.43, 1.93, 14.85], [-1.43, 8.89, 14.85], [-1.43, 6.18, 15.84], [1.43, 4.63, 15.84], [0.0, 2.7, 16.82], [-2.7, 5.41, 16.82], [-3.48, 6.68, 17.81], [3.48, 4.13, 17.81], [0.78, 4.13, 18.8], [-0.78, 6.68, 18.8], [2.7, 2.7, 19.78], [0.0, 0.0, 19.78], [4.13, 4.63, 20.77], [-4.13, 6.18, 20.77], [1.23, 3.49, 21.81], [-1.23, 7.32, 21.73], [2.7, 5.41, 22.76], [0.0, 8.11, 22.75], [-0.84, 9.36, 23.72], [0.86, 1.47, 23.8], [-1.82, 6.77, 24.56], [1.82, 3.96, 24.72], [-0.1, 10.68, 25.75], [-2.79, 7.95, 25.52], [1.5, 1.62, 26.57], [-1.58, 8.64, 26.62], [0.85, 9.64, 7.01], [-0.86, 1.18, 7.01], [2.7, 8.11, 7.96], [-0.0, 5.41, 8.01], [-1.3, 4.53, 8.92], [1.29, 6.28, 8.93], [1.27, 8.92, 9.91], [-1.27, 1.89, 9.91], [-2.71, 5.41, 10.89], [-0.0, 2.7, 10.88], [-0.78, 3.96, 11.87], [0.78, 6.86, 11.87], [3.48, 6.84, 12.87], [-3.48, 3.98, 12.87], [0.0, 5.41, 13.86], [2.7, 8.11, 13.86], [1.43, 7.33, 14.85], [-1.43, 3.48, 14.85], [3.98, 6.18, 15.84], [-3.98, 4.63, 15.84], [0.0, 8.11, 16.82], [2.7, 5.41, 16.82], [1.93, 6.68, 17.81], [-1.93, 4.13, 17.81], [0.78, 9.54, 18.8], [-0.78, 1.27, 18.8], [2.7, 8.11, 19.78], [0.0, 5.41, 19.78], [-1.27, 4.63, 20.77], [1.27, 6.18, 20.77], [1.23, 8.9, 21.73], [-1.23, 1.91, 21.81], [-2.7, 5.41, 22.69], [0.0, 2.7, 22.83], [-0.85, 3.94, 23.8], [0.84, 6.86, 23.72], [3.6, 6.85, 24.72], [-3.58, 4.04, 24.57], [0.11, 5.54, 25.75], [-2.6, 2.87, 25.52], [1.6, 7.58, 26.62], [-1.49, 3.78, 26.57], [-1.78, 8.1, 39.19], [0.02, 8.1, 37.49], [-1.78, 8.1, 35.74], [0.02, 8.1, 34.01], [-1.78, 8.09, 32.24], [0.02, 8.1, 30.5], [-1.7, 8.15, 28.7], [0.02, 9.9, 39.19], [-3.59, 4.5, 37.49], [0.02, 9.91, 35.74], [-3.58, 4.5, 34.01], [0.04, 9.92, 32.23], [-3.54, 4.5, 30.42], [0.04, 9.96, 28.85], [-3.59, 6.3, 39.19], [-1.78, 6.3, 37.49], [-3.58, 6.3, 35.74], [-1.78, 6.3, 34.01], [-3.57, 6.3, 32.23], [-1.82, 6.3, 30.42], [-3.59, 6.31, 28.64], [0.02, 6.3, 39.19], [1.82, 6.3, 37.49], [0.02, 6.3, 35.74], [1.82, 6.3, 34.01], [0.0, 6.29, 32.23], [1.83, 6.31, 30.51], [0.0, 6.25, 28.85], [1.82, 8.1, 39.19], [-1.78, 2.7, 37.49], [1.82, 8.1, 35.74], [-1.78, 2.7, 34.01], [1.83, 8.11, 32.24], [-1.81, 2.7, 30.44], [1.74, 8.05, 28.7], [-1.78, 4.5, 39.19], [0.02, 4.5, 37.49], [-1.78, 4.5, 35.74], [0.02, 4.5, 34.01], [-1.79, 4.5, 32.23], [-0.01, 4.46, 30.48], [-1.77, 4.49, 28.64], [1.82, 4.5, 39.19], [3.62, 4.5, 37.49], [1.82, 4.5, 35.74], [3.63, 4.5, 34.01], [1.82, 4.49, 32.24], [3.62, 4.49, 30.51], [1.8, 4.53, 28.81], [3.62, 6.3, 39.19], [0.02, 0.89, 37.49], [3.63, 6.3, 35.74], [0.02, 0.89, 34.01], [3.63, 6.31, 32.24], [0.05, 0.93, 30.49], [3.65, 6.27, 28.81], [0.02, 2.7, 39.19], [1.82, 2.7, 37.49], [0.02, 2.7, 35.74], [1.82, 2.7, 34.01], [0.02, 2.7, 32.24], [1.85, 2.69, 30.44], [0.02, 2.7, 28.76]], "largest_force_eV_per_A": 0.007}, "notes_on_the_results": {"known_limit": "Against measurements of liquid metals on crystals with a gap, this method's works of separation did worse than predicting no change. They are those of ideal, clean faces, and can be many times the measured ones, above all on diamond, SiC and nitrides. Our DFT code often warns that a k-mesh, which is shifted off Γ, lacks the crystal's symmetry. For 107 bulk crystals with that warning, the HSE06 gaps were within 0.1 eV of VASP's. Its effect on the slabs is untested. "}, "run_times": ["structure search with the learned potential PET-MAD and D3 (147 atoms): 263 s on 16 vCPUs (AMD EPYC).", "r²SCAN+rVV10 potentials and edges of a bulk crystal in our DFT code (12 atoms): 6 s on 16 vCPUs (AMD EPYC).", "HSE06 band edges of a bulk crystal in our DFT code (12 atoms): 15 s on 16 vCPUs (Intel Xeon).", "r²SCAN+rVV10 relaxation of a slab in our DFT code, 3 runs (63 to 147 atoms): 63 to 893 s each on 16 vCPUs (AMD EPYC).", "r²SCAN+rVV10 single point of a slab in our DFT code, 3 runs (63 to 147 atoms): 105 to 661 s each on 16 vCPUs (AMD EPYC, Intel Xeon)."]}